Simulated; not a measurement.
{"formula": "Ca2LaNbO6", "space_group": "Pc", "property": "orbital make-up of the electronic states", "method": {"name": "r²SCAN, with Löwdin's projections of the states", "program": "our DFT code", "known_error": "In our tests on 61 crystals, our DFT code and VASP agreed within 0.05 eV on a centre and 1 point on a share nine times in ten, but another choice of orbitals often changes a share by 10 to 60% of itself, and typically moves a centre by 0.1 eV, or by 0.3 for an early metal's d and 0.7 for a metal's p."}, "notes": ["Our DFT code projects the states on free atoms' orbitals, made orthogonal by Löwdin's method, and our own script averages over energy, so counts and shares are approximate.", "A shell's centre is the mean energy of the middle 80% of its filled states, over all its element's atoms, and its marks are the means around their 10% and 90% points. Its count includes its share of the bonds, so a formally empty shell has one too.", "What a shell has below the lowest energy that is counted, as in the 2s bands of N, O and F, is left out, so its count can be short.", "Energies are from the valence-band top, and states are counted down to −12 eV. A shell may have gaps between its marks, so its centre is a mean and needn't be a level. Weight in a distant band can pull a mark far out, and the centre too.", "The shares of the highest filled and the lowest empty state are means over any states that are degenerate with them. Those within 0.3 eV can differ, since a flatter band nearby can outweigh that state.", "The rest of the states lies in shells that aren't named, such as most elements' outer s, or in no orbital, as between the atoms. Most metals' empty p shells aren't projected on, so their neighbours' counts and shares take in part of that weight.", "The empty d shell of Ca is projected on for the shares, and not for the counts.", "The d shells of Ca and La are wide enough to take in part of the neighbours' states, so their weight in the filled states can be too high.", "The f shell of La is empty in the free atom, so its count is mixed in from other states, and its weight in the filled states depends much on the projection.", "r²SCAN puts the empty f levels of La too low, so their share of the lowest empty states can be too high.", "The remaining notes are on the crystal's structure and ground state.", "In a wide-gap oxide of Ti, V, Nb, Ta, Mo or W, the gap in r²SCAN is typically 0 to 15% below the measured edge of absorption, by our tests."], "values": {"filled_shells": {"La 5d": {"electrons_per_atom": 1.2, "centre_eV": -2.2, "lower_mark_eV": -3.5, "upper_mark_eV": -0.8}, "La 4f": {"electrons_per_atom": 0.2, "centre_eV": -1.26, "lower_mark_eV": -2.9, "upper_mark_eV": -0.4}, "Nb 4d": {"electrons_per_atom": 2.5, "centre_eV": -3.18, "lower_mark_eV": -3.6, "upper_mark_eV": -2.4}, "O 2p": {"electrons_per_atom": 5.0, "centre_eV": -1.59, "lower_mark_eV": -3.3, "upper_mark_eV": -0.4}}, "shares_within_0.3_eV_of_the_valence_band_top_percent": {"O 2p": 94, "Ca 3d": 2, "La 5d": 1, "La 4f": 1, "the rest": 3}, "shares_within_0.3_eV_of_the_conduction_band_bottom_percent": {"Nb 4d": 60, "O 2p": 16, "Ca 3d": 8, "La 4f": 6, "La 5d": 6, "the rest": 4}, "shares_of_the_highest_filled_state_percent": {"O 2p": 94, "Ca 3d": 1, "La 4f": 1, "the rest": 3}, "shares_of_the_lowest_empty_state_percent": {"Nb 4d": 60, "Ca 3d": 12, "O 2p": 12, "La 4f": 8, "La 5d": 4, "the rest": 4}}, "structure": {"cell": {"a": 5.658, "b": 5.903, "c": 9.924, "beta": 124.66}, "sites": [["Ca", "2a", 0, 0.1942, 0], ["Ca", "2a", 0.2284, 0.2478, 0.7461], ["La", "2a", 0.461, 0.3036, 0.4913], ["Nb", "2a", 0.7265, 0.2474, 0.2437], ["O", "2a", 0.0674, 0.0676, 0.2998], ["O", "2a", 0.3893, 0.4273, 0.1934], ["O", "2a", 0.4823, 0.0314, 0.6762], ["O", "2a", 0.617, 0.2978, 0.0165], ["O", "2a", 0.8454, 0.1949, 0.4751], ["O", "2a", 0.9694, 0.4706, 0.8139]], "relaxed_in": "r²SCAN", "starting_structure": "a guess, made by putting other elements into another crystal's structure, and relaxing or resizing it with learned potentials"}, "ground_state": {"method": "r²SCAN", "program": "our DFT code", "energy_above_hull_meV_per_atom": 0, "magnetic_order": "none"}, "run_times": {"this_property": ["Our DFT code, r²SCAN single point with density of states, 2 runs (20 atoms, 75 k-points, 700-point k-mesh for the density of states): 79 to 88 s each on 16 vCPUs (AMD EPYC).", "Of these, the runs added for the analysis of the shells (methods run: r²SCAN) used 23 vCPU-minutes.", "Of these, the runs added for the analysis of the band edges (methods run: r²SCAN) used 21 vCPU-minutes.", "A calculation may also rest on runs that weren't added for it."]}}